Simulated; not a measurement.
{"formula": "BaHgGeS4", "space_group": "Ama2", "property": "effective masses", "method": {"name": "r²SCAN+rVV10 without spin–orbit coupling or phonons, as the bare bands' conductivity masses, averaged over each edge's carriers at 300 K", "program": "The DFT code and BoltzTraP2 26.3.1", "known_error": "In our tests against HSE06 with spin–orbit coupling, r²SCAN's mean masses were 8% off for the electrons of 12 semiconductors and 13% off for the holes of nine, which were mostly too light."}, "notes": ["A carrier's mass is the harmonic mean over directions.", "The distance to the next band is the least at one k-point, among the states within 0.1 eV of the edge.", "Spin–orbit coupling on its heavy atoms can change the masses markedly.", "Coordinates of k are in the reciprocal axes of the conventional cell.", "The remaining notes are on the crystal's structure and ground state.", "The gap in r²SCAN+rVV10 is typically 20 to 30% too narrow, by our tests."], "structure": {"cell": {"a": 10.786, "b": 10.577, "c": 6.499}, "sites": [["Ba", "4a", 0, 0, 0], ["Hg", "4b", 0.25, 0.176, 0.4423], ["Ge", "4b", 0.25, 0.2873, 0.98], ["S", "4b", 0.25, 0.106, 0.7978], ["S", "4b", 0.25, 0.4405, 0.7555], ["S", "8c", 0.0869, 0.2744, 0.1897]], "relaxed_in": "r²SCAN+rVV10", "starting_structure": "a guess, made by putting other elements into a structure that a learned potential had relaxed, and scaling its cell"}, "values": {"electron_mass_mₑ": 0.58, "electron_masses_by_direction_mₑ": {"along c": 0.49, "along a": 0.57, "along b": 0.7}, "electron_density_of_states_mass_mₑ": 0.56, "effective_density_of_conduction_states_at_300_K_per_cm3": 1.1e+19, "conduction_bottom_at": "zone-boundary point k = (0, 1, 0)", "distance_to_the_next_conduction_band_eV": 0.63, "hole_mass_mₑ": 0.94, "hole_masses_by_direction_mₑ": {"along b": 0.48, "along c": 1.2, "along a": 4.1}, "hole_density_of_states_mass_mₑ": 1.2, "effective_density_of_valence_states_at_300_K_per_cm3": 3.4e+19, "valence_top_at": "zone-boundary point k = (0, 1, 0)", "distance_to_the_next_valence_band_eV": 0.0}, "ground_state": {"method": "r²SCAN+rVV10", "program": "dft", "energy_above_hull_meV_per_atom": 0, "magnetic_order": "none"}, "run_times": {"this_property": ["r²SCAN+rVV10 single point with band energies, 6 runs (14 atoms, 32 k-points): from 6 s (bands at 32 k-points) to 37 s (bands at 320 k-points) on 16 vCPUs (AMD EPYC), summing to 2.1 min.", "BoltzTraP2, band interpolation and Boltzmann transport (14 atoms, 6 bands, 486 irreducible k-points): 9 s on 4 vCPUs (Intel Xeon).", "Together these used 34 vCPU-minutes."]}}